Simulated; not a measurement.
{"series": "Thermal ALD from IrCp(CO)2 and CH3OH", "what_changes": "the film or its face", "about": "These values are gathered from the members' own records, and the series may have further members that aren't given here. A pair of members is compared in the methods that have both. The methods disagree on it if two put it in opposite orders, each by more than any stated margin, and it's otherwise too close to tell if one is within that margin. Signs are counted likewise. A percentage is null where the mean size is within the margin. Agreement between methods doesn't show that they're right.", "quantities": [{"quantity": "the lowest temperature at which the precursor by itself goes on depositing its metal, or a carbide, nitride, oxide or phosphide of it, in K", "methods_and_checks": ["Our own mean-field simulations of thermal ALD on one face of the film, every 25 °C from 50 to 650 °C, with rate constants from plane-wave DFT: rev-vdW-DF2's structures and vibrations, and each functional's single points. Doses are 10 Pa of the precursor for 2 s and 100 Pa of each co-reactant for 10 s. optB88-vdW is close kin to rev-vdW-DF2, and RPBE has no dispersion, which can give a molecule a false barrier to landing. The model has only the film's own surface and buries free carbon only where a quantity says so, so it can miss the decomposition that ends a real window. It assumes that by-products never return, so that an uphill cycle can run, that a dose of Si or B limits itself, and that just one layer of a compound film can react in a cycle, and mixes freely. It also assumes that H and a co-reactant's own species don't crowd the precursor's, though in DFT's layers they do. Many windows rest on that, so a note gives rev-vdW-DF2's value with shared crowding where it differs. Each cycle has its own list of steps, whose choice can change a carbon-bearing precursor's growth hundreds of times, and decide whether there is any. A full layer can jam, since a step's products need their whole size in it, which can give a false lack of growth. Growth can be very sensitive to those sizes: making one residue 7% smaller cut one cycle's a hundredfold, and giving fragments that differ only in H their own sizes, in place of one, moved some onsets by over 200 K, in several functionals alike. Growth counts as the film's where it's near its composition, the precursor doesn't go on depositing with its residues, and no one foreign solid stays favoured, with over one atom a nm² of its foreign elements on the face, through all the doses (in unlimited growth, the precursor's) of the last cycle, or of most of the last ones where they swing. One usually is after some dose, so a real film may be impure. Growth doesn't count as self-limited where a longer dose of the precursor, or of a co-reactant with Al or Zn, was found to raise the deposit steeply, to several layers. All four functionals put every checked deposition from a halide, a carbonyl or RuO4 too far uphill, by about half of its enthalpy's mean size, so a lack of growth, or etching, may be false even where they agree. This model missed our pass mark against published processes (70% of each outcome right, and temperatures within 50 K, better than guessing their median and 75% in order). So did an earlier version, whose cases guided its changes. It ran at its own doses, on flat faces, and is fitted to no case, but wasn't built blind to any. Growth counted, self-limited or not, at any temperature that the paper tried, unless one foreign solid stayed favoured. The figures are rev-vdW-DF2's. Its new cases are too few for a pass. Of 6 processes that grew the metal, it grew it in 3, but all of those are just old cases with one more dose. In 6 that grew an oxide or a nitride, it grew no metal, but nothing else either. For 7 precursors, its temperatures of decomposition were a mean 219 K from the published ones (42% of the absolute temperature; +162 K with its sign), or 120 K (23%; +40 K) if their carbon can become graphite, against 85 K for guessing their median. Many of the published ones are only upper bounds, and one is disputed. On the old cases, which are no test of the changes, it grew the metal in 19 of the 24 that did (RPBE in 4, and rev-vdW-DF2 in 2 if every adsorbate crowds every other), and wrongly in 3 of the 11 that didn't. It was off by 78 K (16%; +58 K) in 18 lowest reported temperatures of growth, against 47 K for guessing, and by 267 K (50%; +255 K) in 8 of decomposition, or 126 K (24%; +37 K) with graphite, against 86 K. Temperatures outside 50 to 650 °C count as those ends, and without graphite 9 of the 15 precursors didn't decompose below 650 °C. Most of the processes that grew the metal burn the ligands of Ru, Rh or Ir, and none confirms the model's growth from a chloride, or of a silicide or an aluminide. The model also missed our pass mark on published processes for Co, Cu, Ni, Pt, W and four nitrides, with no silicide or aluminide among them. They were listed beforehand, but the model was then changed after runs on closely related cycles, and a few weren't calculated. In rev-vdW-DF2 it grew the metal in 13 of 15 that did (7 if every adsorbate crowds every other, and 4 in RPBE), though two of those were only a Cu precursor's own decomposition. The count stayed at 13 until more of nitrogen's steps were added, which made it 14, but that came after these results had been seen, so the gain is no test. It grew the metal in just 2 of 12 more that had been set aside as poorer tests. It grew a conducting nitride in 2 of 10 that did, and only from 450 °C. Of 28 that gave an oxide, another nitride or nothing, it wrongly grew the conductor in 11 (4 with that crowding), and nothing in 14. With O₂ or O₃ as the only co-reactant, all 12 processes of Co, Cu, Ni and W really gave oxides, but it gave the metal in 7. It was off by a mean 122 K (23% of the absolute temperature; +89 K with its sign) in 11 lowest reported temperatures of growth, most of all on the nitrides, against 79 K for guessing their median. In 11 temperatures of decomposition, many only bounds and none on Cu or Ni, it was off by 264 K (51%; +264 K), or 135 K (26%; +84 K) with graphite, against 66 K. Those figures count as 650 °C the 2 that didn't grow below that, and the 7 that didn't decompose (1 with graphite)."], "members": [{"member": "Ir(100)", "note": "No temperature can be given in rev-vdW-DF2 and RPBE. With shared crowding, 798 K. As the precursor lands, a ligand already lets go of much of its hold on the metal, so its binding includes that, and its first barriers aren't those of the whole molecule. Whether a search finds such a form is partly chance, and can make similar precursors' binding differ by over 2 eV. The precursor's carbon has no sink in the model's main runs, so any that stays shuts the face, and limits the growth by assumption. A lack of deposition by the precursor alone, or a window's upper end, is therefore no sign that it's stable. In the other limit, if its carbon can also become graphite with no barrier, which may be too easy, the precursor alone first goes on depositing at 250 °C in rev-vdW-DF2. Only bare C atoms and chains become graphite, so any other fragments can jam the face, and delay that by over 100 K.", "r²SCAN+rVV10": 848.0, "optB88-vdW": 773.0}, {"member": "Ir(111)", "note": "No temperature can be given in rev-vdW-DF2, r²SCAN+rVV10, optB88-vdW and RPBE. As the precursor lands, a ligand already lets go of much of its hold on the metal, so its binding includes that, and its first barriers aren't those of the whole molecule. Whether a search finds such a form is partly chance, and can make similar precursors' binding differ by over 2 eV. The precursor's carbon has no sink in the model's main runs, so any that stays shuts the face, and limits the growth by assumption. A lack of deposition by the precursor alone, or a window's upper end, is therefore no sign that it's stable. In the other limit, if its carbon can also become graphite with no barrier, which may be too easy, the precursor alone first goes on depositing at 450 °C in rev-vdW-DF2. Only bare C atoms and chains become graphite, so any other fragments can jam the face, and delay that by over 100 K."}, {"member": "Ir(211)", "note": "No temperature can be given in rev-vdW-DF2, r²SCAN+rVV10 and RPBE. In the model all sites are alike, and each fragment and top has the best place that was found, so on this face every site can act as the step's edge, and the terraces have no paths of their own. As the precursor lands, a ligand already lets go of much of its hold on the metal, so its binding includes that, and its first barriers aren't those of the whole molecule. Whether a search finds such a form is partly chance, and can make similar precursors' binding differ by over 2 eV. The precursor's carbon has no sink in the model's main runs, so any that stays shuts the face, and limits the growth by assumption. A lack of deposition by the precursor alone, or a window's upper end, is therefore no sign that it's stable. In the other limit, if its carbon can also become graphite with no barrier, which may be too easy, the precursor alone first goes on depositing at 425 °C in rev-vdW-DF2. Only bare C atoms and chains become graphite, so any other fragments can jam the face, and delay that by over 100 K.", "optB88-vdW": 773.0}]}, {"quantity": "the lowest temperature at which one dose of the precursor by itself leaves a C atom a nm² in broken ligands, in K", "methods_and_checks": ["Our own mean-field simulations of thermal ALD on one face of the film, every 25 °C from 50 to 650 °C, with rate constants from plane-wave DFT: rev-vdW-DF2's structures and vibrations, and each functional's single points. Doses are 10 Pa of the precursor for 2 s and 100 Pa of each co-reactant for 10 s. optB88-vdW is close kin to rev-vdW-DF2, and RPBE has no dispersion, which can give a molecule a false barrier to landing. The model has only the film's own surface and buries free carbon only where a quantity says so, so it can miss the decomposition that ends a real window. It assumes that by-products never return, so that an uphill cycle can run, that a dose of Si or B limits itself, and that just one layer of a compound film can react in a cycle, and mixes freely. It also assumes that H and a co-reactant's own species don't crowd the precursor's, though in DFT's layers they do. Many windows rest on that, so a note gives rev-vdW-DF2's value with shared crowding where it differs. Each cycle has its own list of steps, whose choice can change a carbon-bearing precursor's growth hundreds of times, and decide whether there is any. A full layer can jam, since a step's products need their whole size in it, which can give a false lack of growth. Growth can be very sensitive to those sizes: making one residue 7% smaller cut one cycle's a hundredfold, and giving fragments that differ only in H their own sizes, in place of one, moved some onsets by over 200 K, in several functionals alike. Growth counts as the film's where it's near its composition, the precursor doesn't go on depositing with its residues, and no one foreign solid stays favoured, with over one atom a nm² of its foreign elements on the face, through all the doses (in unlimited growth, the precursor's) of the last cycle, or of most of the last ones where they swing. One usually is after some dose, so a real film may be impure. Growth doesn't count as self-limited where a longer dose of the precursor, or of a co-reactant with Al or Zn, was found to raise the deposit steeply, to several layers. All four functionals put every checked deposition from a halide, a carbonyl or RuO4 too far uphill, by about half of its enthalpy's mean size, so a lack of growth, or etching, may be false even where they agree. This model missed our pass mark against published processes (70% of each outcome right, and temperatures within 50 K, better than guessing their median and 75% in order). So did an earlier version, whose cases guided its changes. It ran at its own doses, on flat faces, and is fitted to no case, but wasn't built blind to any. Growth counted, self-limited or not, at any temperature that the paper tried, unless one foreign solid stayed favoured. The figures are rev-vdW-DF2's. Its new cases are too few for a pass. Of 6 processes that grew the metal, it grew it in 3, but all of those are just old cases with one more dose. In 6 that grew an oxide or a nitride, it grew no metal, but nothing else either. For 7 precursors, its temperatures of decomposition were a mean 219 K from the published ones (42% of the absolute temperature; +162 K with its sign), or 120 K (23%; +40 K) if their carbon can become graphite, against 85 K for guessing their median. Many of the published ones are only upper bounds, and one is disputed. On the old cases, which are no test of the changes, it grew the metal in 19 of the 24 that did (RPBE in 4, and rev-vdW-DF2 in 2 if every adsorbate crowds every other), and wrongly in 3 of the 11 that didn't. It was off by 78 K (16%; +58 K) in 18 lowest reported temperatures of growth, against 47 K for guessing, and by 267 K (50%; +255 K) in 8 of decomposition, or 126 K (24%; +37 K) with graphite, against 86 K. Temperatures outside 50 to 650 °C count as those ends, and without graphite 9 of the 15 precursors didn't decompose below 650 °C. Most of the processes that grew the metal burn the ligands of Ru, Rh or Ir, and none confirms the model's growth from a chloride, or of a silicide or an aluminide. The model also missed our pass mark on published processes for Co, Cu, Ni, Pt, W and four nitrides, with no silicide or aluminide among them. They were listed beforehand, but the model was then changed after runs on closely related cycles, and a few weren't calculated. In rev-vdW-DF2 it grew the metal in 13 of 15 that did (7 if every adsorbate crowds every other, and 4 in RPBE), though two of those were only a Cu precursor's own decomposition. The count stayed at 13 until more of nitrogen's steps were added, which made it 14, but that came after these results had been seen, so the gain is no test. It grew the metal in just 2 of 12 more that had been set aside as poorer tests. It grew a conducting nitride in 2 of 10 that did, and only from 450 °C. Of 28 that gave an oxide, another nitride or nothing, it wrongly grew the conductor in 11 (4 with that crowding), and nothing in 14. With O₂ or O₃ as the only co-reactant, all 12 processes of Co, Cu, Ni and W really gave oxides, but it gave the metal in 7. It was off by a mean 122 K (23% of the absolute temperature; +89 K with its sign) in 11 lowest reported temperatures of growth, most of all on the nitrides, against 79 K for guessing their median. In 11 temperatures of decomposition, many only bounds and none on Cu or Ni, it was off by 264 K (51%; +264 K), or 135 K (26%; +84 K) with graphite, against 66 K. Those figures count as 650 °C the 2 that didn't grow below that, and the 7 that didn't decompose (1 with graphite)."], "members": [{"member": "Ir(100)", "note": "Perhaps lower in rev-vdW-DF2, r²SCAN+rVV10 and optB88-vdW. As the precursor lands, a ligand already lets go of much of its hold on the metal, so its binding includes that, and its first barriers aren't those of the whole molecule. Whether a search finds such a form is partly chance, and can make similar precursors' binding differ by over 2 eV. The precursor's carbon has no sink in the model's main runs, so any that stays shuts the face, and limits the growth by assumption. A lack of deposition by the precursor alone, or a window's upper end, is therefore no sign that it's stable. In the other limit, if its carbon can also become graphite with no barrier, which may be too easy, the precursor alone first goes on depositing at 250 °C in rev-vdW-DF2. Only bare C atoms and chains become graphite, so any other fragments can jam the face, and delay that by over 100 K.", "rev-vdW-DF2": 323.0, "r²SCAN+rVV10": 323.0, "optB88-vdW": 323.0, "RPBE": 623.0}, {"member": "Ir(111)", "note": "Perhaps lower in rev-vdW-DF2, r²SCAN+rVV10 and optB88-vdW. With shared crowding, 373 K. As the precursor lands, a ligand already lets go of much of its hold on the metal, so its binding includes that, and its first barriers aren't those of the whole molecule. Whether a search finds such a form is partly chance, and can make similar precursors' binding differ by over 2 eV. The precursor's carbon has no sink in the model's main runs, so any that stays shuts the face, and limits the growth by assumption. A lack of deposition by the precursor alone, or a window's upper end, is therefore no sign that it's stable. In the other limit, if its carbon can also become graphite with no barrier, which may be too easy, the precursor alone first goes on depositing at 450 °C in rev-vdW-DF2. Only bare C atoms and chains become graphite, so any other fragments can jam the face, and delay that by over 100 K.", "rev-vdW-DF2": 323.0, "r²SCAN+rVV10": 323.0, "optB88-vdW": 323.0, "RPBE": 598.0}, {"member": "Ir(211)", "note": "Perhaps lower in rev-vdW-DF2, r²SCAN+rVV10, optB88-vdW and RPBE. In the model all sites are alike, and each fragment and top has the best place that was found, so on this face every site can act as the step's edge, and the terraces have no paths of their own. As the precursor lands, a ligand already lets go of much of its hold on the metal, so its binding includes that, and its first barriers aren't those of the whole molecule. Whether a search finds such a form is partly chance, and can make similar precursors' binding differ by over 2 eV. The precursor's carbon has no sink in the model's main runs, so any that stays shuts the face, and limits the growth by assumption. A lack of deposition by the precursor alone, or a window's upper end, is therefore no sign that it's stable. In the other limit, if its carbon can also become graphite with no barrier, which may be too easy, the precursor alone first goes on depositing at 425 °C in rev-vdW-DF2. Only bare C atoms and chains become graphite, so any other fragments can jam the face, and delay that by over 100 K.", "rev-vdW-DF2": 323.0, "r²SCAN+rVV10": 323.0, "optB88-vdW": 323.0, "RPBE": 323.0}], "agreement": {"margin": 25.0, "all methods but RPBE": {"on_each_member's_sign": {"agree": 3, "disagree": 0}, "on_each_pair's_order": {"agree": 0, "disagree": 0, "too_close_to_tell": 3}}, "all methods": {"on_each_member's_sign": {"agree": 3, "disagree": 0}, "on_each_pair's_order": {"agree": 0, "disagree": 0, "too_close_to_tell": 3}}, "r²SCAN+rVV10 against rev-vdW-DF2": {"on_each_member's_sign": {"agree": 3, "disagree": 0}, "on_each_pair's_order": {"agree": 0, "disagree": 0, "too_close_to_tell": 3}, "mean_difference": 0.0, "mean_absolute_difference_as_percent_of_the_mean_size": 0.0, "mean_absolute_difference_in_changes_between_members_as_percent_of_their_mean_size": null}, "optB88-vdW against rev-vdW-DF2": {"on_each_member's_sign": {"agree": 3, "disagree": 0}, "on_each_pair's_order": {"agree": 0, "disagree": 0, "too_close_to_tell": 3}, "mean_difference": 0.0, "mean_absolute_difference_as_percent_of_the_mean_size": 0.0, "mean_absolute_difference_in_changes_between_members_as_percent_of_their_mean_size": null}, "RPBE against rev-vdW-DF2": {"on_each_member's_sign": {"agree": 3, "disagree": 0}, "on_each_pair's_order": {"agree": 0, "disagree": 0, "too_close_to_tell": 3}, "mean_difference": 192.0, "mean_absolute_difference_as_percent_of_the_mean_size": 59.3, "mean_absolute_difference_in_changes_between_members_as_percent_of_their_mean_size": null}}}, {"quantity": "the lowest temperature at which the precursor by itself goes on depositing if its carbon can also become graphite with no barrier, in K", "methods_and_checks": ["Our own mean-field simulations of thermal ALD on one face of the film, every 25 °C from 50 to 650 °C, with rate constants from plane-wave DFT: rev-vdW-DF2's structures and vibrations, and each functional's single points. Doses are 10 Pa of the precursor for 2 s and 100 Pa of each co-reactant for 10 s. optB88-vdW is close kin to rev-vdW-DF2, and RPBE has no dispersion, which can give a molecule a false barrier to landing. The model has only the film's own surface and buries free carbon only where a quantity says so, so it can miss the decomposition that ends a real window. It assumes that by-products never return, so that an uphill cycle can run, that a dose of Si or B limits itself, and that just one layer of a compound film can react in a cycle, and mixes freely. It also assumes that H and a co-reactant's own species don't crowd the precursor's, though in DFT's layers they do. Many windows rest on that, so a note gives rev-vdW-DF2's value with shared crowding where it differs. Each cycle has its own list of steps, whose choice can change a carbon-bearing precursor's growth hundreds of times, and decide whether there is any. A full layer can jam, since a step's products need their whole size in it, which can give a false lack of growth. Growth can be very sensitive to those sizes: making one residue 7% smaller cut one cycle's a hundredfold, and giving fragments that differ only in H their own sizes, in place of one, moved some onsets by over 200 K, in several functionals alike. Growth counts as the film's where it's near its composition, the precursor doesn't go on depositing with its residues, and no one foreign solid stays favoured, with over one atom a nm² of its foreign elements on the face, through all the doses (in unlimited growth, the precursor's) of the last cycle, or of most of the last ones where they swing. One usually is after some dose, so a real film may be impure. Growth doesn't count as self-limited where a longer dose of the precursor, or of a co-reactant with Al or Zn, was found to raise the deposit steeply, to several layers. All four functionals put every checked deposition from a halide, a carbonyl or RuO4 too far uphill, by about half of its enthalpy's mean size, so a lack of growth, or etching, may be false even where they agree. This model missed our pass mark against published processes (70% of each outcome right, and temperatures within 50 K, better than guessing their median and 75% in order). So did an earlier version, whose cases guided its changes. It ran at its own doses, on flat faces, and is fitted to no case, but wasn't built blind to any. Growth counted, self-limited or not, at any temperature that the paper tried, unless one foreign solid stayed favoured. The figures are rev-vdW-DF2's. Its new cases are too few for a pass. Of 6 processes that grew the metal, it grew it in 3, but all of those are just old cases with one more dose. In 6 that grew an oxide or a nitride, it grew no metal, but nothing else either. For 7 precursors, its temperatures of decomposition were a mean 219 K from the published ones (42% of the absolute temperature; +162 K with its sign), or 120 K (23%; +40 K) if their carbon can become graphite, against 85 K for guessing their median. Many of the published ones are only upper bounds, and one is disputed. On the old cases, which are no test of the changes, it grew the metal in 19 of the 24 that did (RPBE in 4, and rev-vdW-DF2 in 2 if every adsorbate crowds every other), and wrongly in 3 of the 11 that didn't. It was off by 78 K (16%; +58 K) in 18 lowest reported temperatures of growth, against 47 K for guessing, and by 267 K (50%; +255 K) in 8 of decomposition, or 126 K (24%; +37 K) with graphite, against 86 K. Temperatures outside 50 to 650 °C count as those ends, and without graphite 9 of the 15 precursors didn't decompose below 650 °C. Most of the processes that grew the metal burn the ligands of Ru, Rh or Ir, and none confirms the model's growth from a chloride, or of a silicide or an aluminide. The model also missed our pass mark on published processes for Co, Cu, Ni, Pt, W and four nitrides, with no silicide or aluminide among them. They were listed beforehand, but the model was then changed after runs on closely related cycles, and a few weren't calculated. In rev-vdW-DF2 it grew the metal in 13 of 15 that did (7 if every adsorbate crowds every other, and 4 in RPBE), though two of those were only a Cu precursor's own decomposition. The count stayed at 13 until more of nitrogen's steps were added, which made it 14, but that came after these results had been seen, so the gain is no test. It grew the metal in just 2 of 12 more that had been set aside as poorer tests. It grew a conducting nitride in 2 of 10 that did, and only from 450 °C. Of 28 that gave an oxide, another nitride or nothing, it wrongly grew the conductor in 11 (4 with that crowding), and nothing in 14. With O₂ or O₃ as the only co-reactant, all 12 processes of Co, Cu, Ni and W really gave oxides, but it gave the metal in 7. It was off by a mean 122 K (23% of the absolute temperature; +89 K with its sign) in 11 lowest reported temperatures of growth, most of all on the nitrides, against 79 K for guessing their median. In 11 temperatures of decomposition, many only bounds and none on Cu or Ni, it was off by 264 K (51%; +264 K), or 135 K (26%; +84 K) with graphite, against 66 K. Those figures count as 650 °C the 2 that didn't grow below that, and the 7 that didn't decompose (1 with graphite)."], "members": [{"member": "Ir(100)", "note": "With shared crowding, 573 K. As the precursor lands, a ligand already lets go of much of its hold on the metal, so its binding includes that, and its first barriers aren't those of the whole molecule. Whether a search finds such a form is partly chance, and can make similar precursors' binding differ by over 2 eV. The precursor's carbon has no sink in the model's main runs, so any that stays shuts the face, and limits the growth by assumption. A lack of deposition by the precursor alone, or a window's upper end, is therefore no sign that it's stable. In the other limit, if its carbon can also become graphite with no barrier, which may be too easy, the precursor alone first goes on depositing at 250 °C in rev-vdW-DF2. Only bare C atoms and chains become graphite, so any other fragments can jam the face, and delay that by over 100 K.", "rev-vdW-DF2": 523.0, "r²SCAN+rVV10": 523.0, "optB88-vdW": 623.0, "RPBE": 598.0}, {"member": "Ir(111)", "note": "As the precursor lands, a ligand already lets go of much of its hold on the metal, so its binding includes that, and its first barriers aren't those of the whole molecule. Whether a search finds such a form is partly chance, and can make similar precursors' binding differ by over 2 eV. The precursor's carbon has no sink in the model's main runs, so any that stays shuts the face, and limits the growth by assumption. A lack of deposition by the precursor alone, or a window's upper end, is therefore no sign that it's stable. In the other limit, if its carbon can also become graphite with no barrier, which may be too easy, the precursor alone first goes on depositing at 450 °C in rev-vdW-DF2. Only bare C atoms and chains become graphite, so any other fragments can jam the face, and delay that by over 100 K.", "rev-vdW-DF2": 723.0, "r²SCAN+rVV10": 748.0, "optB88-vdW": 723.0, "RPBE": 673.0}, {"member": "Ir(211)", "note": "In the model all sites are alike, and each fragment and top has the best place that was found, so on this face every site can act as the step's edge, and the terraces have no paths of their own. As the precursor lands, a ligand already lets go of much of its hold on the metal, so its binding includes that, and its first barriers aren't those of the whole molecule. Whether a search finds such a form is partly chance, and can make similar precursors' binding differ by over 2 eV. The precursor's carbon has no sink in the model's main runs, so any that stays shuts the face, and limits the growth by assumption. A lack of deposition by the precursor alone, or a window's upper end, is therefore no sign that it's stable. In the other limit, if its carbon can also become graphite with no barrier, which may be too easy, the precursor alone first goes on depositing at 425 °C in rev-vdW-DF2. Only bare C atoms and chains become graphite, so any other fragments can jam the face, and delay that by over 100 K.", "rev-vdW-DF2": 698.0, "r²SCAN+rVV10": 698.0, "optB88-vdW": 698.0, "RPBE": 648.0}], "agreement": {"margin": 25.0, "all methods but RPBE": {"on_each_member's_sign": {"agree": 3, "disagree": 0}, "on_each_pair's_order": {"agree": 2, "disagree": 0, "too_close_to_tell": 1}}, "all methods": {"on_each_member's_sign": {"agree": 3, "disagree": 0}, "on_each_pair's_order": {"agree": 2, "disagree": 0, "too_close_to_tell": 1}}, "r²SCAN+rVV10 against rev-vdW-DF2": {"on_each_member's_sign": {"agree": 3, "disagree": 0}, "on_each_pair's_order": {"agree": 2, "disagree": 0, "too_close_to_tell": 1}, "mean_difference": 8.33, "mean_absolute_difference_as_percent_of_the_mean_size": 1.3, "mean_absolute_difference_in_changes_between_members_as_percent_of_their_mean_size": 12.5}, "optB88-vdW against rev-vdW-DF2": {"on_each_member's_sign": {"agree": 3, "disagree": 0}, "on_each_pair's_order": {"agree": 2, "disagree": 0, "too_close_to_tell": 1}, "mean_difference": 33.3, "mean_absolute_difference_as_percent_of_the_mean_size": 5.1, "mean_absolute_difference_in_changes_between_members_as_percent_of_their_mean_size": 50.0}, "RPBE against rev-vdW-DF2": {"on_each_member's_sign": {"agree": 3, "disagree": 0}, "on_each_pair's_order": {"agree": 2, "disagree": 0, "too_close_to_tell": 1}, "mean_difference": -8.33, "mean_absolute_difference_as_percent_of_the_mean_size": 9.0, "mean_absolute_difference_in_changes_between_members_as_percent_of_their_mean_size": 62.5}}}, {"quantity": "the width of the film's window of self-limited growth up to 400 °C, in K (25 for each temperature in it)", "methods_and_checks": ["Our own mean-field simulations of thermal ALD on one face of the film, every 25 °C from 50 to 650 °C, with rate constants from plane-wave DFT: rev-vdW-DF2's structures and vibrations, and each functional's single points. Doses are 10 Pa of the precursor for 2 s and 100 Pa of each co-reactant for 10 s. optB88-vdW is close kin to rev-vdW-DF2, and RPBE has no dispersion, which can give a molecule a false barrier to landing. The model has only the film's own surface and buries free carbon only where a quantity says so, so it can miss the decomposition that ends a real window. It assumes that by-products never return, so that an uphill cycle can run, that a dose of Si or B limits itself, and that just one layer of a compound film can react in a cycle, and mixes freely. It also assumes that H and a co-reactant's own species don't crowd the precursor's, though in DFT's layers they do. Many windows rest on that, so a note gives rev-vdW-DF2's value with shared crowding where it differs. Each cycle has its own list of steps, whose choice can change a carbon-bearing precursor's growth hundreds of times, and decide whether there is any. A full layer can jam, since a step's products need their whole size in it, which can give a false lack of growth. Growth can be very sensitive to those sizes: making one residue 7% smaller cut one cycle's a hundredfold, and giving fragments that differ only in H their own sizes, in place of one, moved some onsets by over 200 K, in several functionals alike. Growth counts as the film's where it's near its composition, the precursor doesn't go on depositing with its residues, and no one foreign solid stays favoured, with over one atom a nm² of its foreign elements on the face, through all the doses (in unlimited growth, the precursor's) of the last cycle, or of most of the last ones where they swing. One usually is after some dose, so a real film may be impure. Growth doesn't count as self-limited where a longer dose of the precursor, or of a co-reactant with Al or Zn, was found to raise the deposit steeply, to several layers. All four functionals put every checked deposition from a halide, a carbonyl or RuO4 too far uphill, by about half of its enthalpy's mean size, so a lack of growth, or etching, may be false even where they agree. This model missed our pass mark against published processes (70% of each outcome right, and temperatures within 50 K, better than guessing their median and 75% in order). So did an earlier version, whose cases guided its changes. It ran at its own doses, on flat faces, and is fitted to no case, but wasn't built blind to any. Growth counted, self-limited or not, at any temperature that the paper tried, unless one foreign solid stayed favoured. The figures are rev-vdW-DF2's. Its new cases are too few for a pass. Of 6 processes that grew the metal, it grew it in 3, but all of those are just old cases with one more dose. In 6 that grew an oxide or a nitride, it grew no metal, but nothing else either. For 7 precursors, its temperatures of decomposition were a mean 219 K from the published ones (42% of the absolute temperature; +162 K with its sign), or 120 K (23%; +40 K) if their carbon can become graphite, against 85 K for guessing their median. Many of the published ones are only upper bounds, and one is disputed. On the old cases, which are no test of the changes, it grew the metal in 19 of the 24 that did (RPBE in 4, and rev-vdW-DF2 in 2 if every adsorbate crowds every other), and wrongly in 3 of the 11 that didn't. It was off by 78 K (16%; +58 K) in 18 lowest reported temperatures of growth, against 47 K for guessing, and by 267 K (50%; +255 K) in 8 of decomposition, or 126 K (24%; +37 K) with graphite, against 86 K. Temperatures outside 50 to 650 °C count as those ends, and without graphite 9 of the 15 precursors didn't decompose below 650 °C. Most of the processes that grew the metal burn the ligands of Ru, Rh or Ir, and none confirms the model's growth from a chloride, or of a silicide or an aluminide. The model also missed our pass mark on published processes for Co, Cu, Ni, Pt, W and four nitrides, with no silicide or aluminide among them. They were listed beforehand, but the model was then changed after runs on closely related cycles, and a few weren't calculated. In rev-vdW-DF2 it grew the metal in 13 of 15 that did (7 if every adsorbate crowds every other, and 4 in RPBE), though two of those were only a Cu precursor's own decomposition. The count stayed at 13 until more of nitrogen's steps were added, which made it 14, but that came after these results had been seen, so the gain is no test. It grew the metal in just 2 of 12 more that had been set aside as poorer tests. It grew a conducting nitride in 2 of 10 that did, and only from 450 °C. Of 28 that gave an oxide, another nitride or nothing, it wrongly grew the conductor in 11 (4 with that crowding), and nothing in 14. With O₂ or O₃ as the only co-reactant, all 12 processes of Co, Cu, Ni and W really gave oxides, but it gave the metal in 7. It was off by a mean 122 K (23% of the absolute temperature; +89 K with its sign) in 11 lowest reported temperatures of growth, most of all on the nitrides, against 79 K for guessing their median. In 11 temperatures of decomposition, many only bounds and none on Cu or Ni, it was off by 264 K (51%; +264 K), or 135 K (26%; +84 K) with graphite, against 66 K. Those figures count as 650 °C the 2 that didn't grow below that, and the 7 that didn't decompose (1 with graphite)."], "members": [{"member": "Ir(100)", "note": "As the precursor lands, a ligand already lets go of much of its hold on the metal, so its binding includes that, and its first barriers aren't those of the whole molecule. Whether a search finds such a form is partly chance, and can make similar precursors' binding differ by over 2 eV. The precursor's carbon has no sink in the model's main runs, so any that stays shuts the face, and limits the growth by assumption. A lack of deposition by the precursor alone, or a window's upper end, is therefore no sign that it's stable. In the other limit, if its carbon can also become graphite with no barrier, which may be too easy, the precursor alone first goes on depositing at 250 °C in rev-vdW-DF2. Only bare C atoms and chains become graphite, so any other fragments can jam the face, and delay that by over 100 K. Growth counts as self-limited at 475 to 500 and 600 °C in optB88-vdW, though it's unlimited at a lower temperature. Only thresholds tell the two apart, so it may still rise in step with the dose.", "rev-vdW-DF2": 0.0, "r²SCAN+rVV10": 0.0, "optB88-vdW": 0.0, "RPBE": 0.0}, {"member": "Ir(111)", "note": "As the precursor lands, a ligand already lets go of much of its hold on the metal, so its binding includes that, and its first barriers aren't those of the whole molecule. Whether a search finds such a form is partly chance, and can make similar precursors' binding differ by over 2 eV. The precursor's carbon has no sink in the model's main runs, so any that stays shuts the face, and limits the growth by assumption. A lack of deposition by the precursor alone, or a window's upper end, is therefore no sign that it's stable. In the other limit, if its carbon can also become graphite with no barrier, which may be too easy, the precursor alone first goes on depositing at 450 °C in rev-vdW-DF2. Only bare C atoms and chains become graphite, so any other fragments can jam the face, and delay that by over 100 K.", "rev-vdW-DF2": 0.0, "r²SCAN+rVV10": 0.0, "optB88-vdW": 0.0, "RPBE": 0.0}, {"member": "Ir(211)", "note": "In the model all sites are alike, and each fragment and top has the best place that was found, so on this face every site can act as the step's edge, and the terraces have no paths of their own. As the precursor lands, a ligand already lets go of much of its hold on the metal, so its binding includes that, and its first barriers aren't those of the whole molecule. Whether a search finds such a form is partly chance, and can make similar precursors' binding differ by over 2 eV. The precursor's carbon has no sink in the model's main runs, so any that stays shuts the face, and limits the growth by assumption. A lack of deposition by the precursor alone, or a window's upper end, is therefore no sign that it's stable. In the other limit, if its carbon can also become graphite with no barrier, which may be too easy, the precursor alone first goes on depositing at 425 °C in rev-vdW-DF2. Only bare C atoms and chains become graphite, so any other fragments can jam the face, and delay that by over 100 K. Growth counts as self-limited at 525 to 650 °C in rev-vdW-DF2; 550 and 650 °C in r²SCAN+rVV10, though it's unlimited at a lower temperature. Only thresholds tell the two apart, so it may still rise in step with the dose.", "rev-vdW-DF2": 0.0, "r²SCAN+rVV10": 0.0, "optB88-vdW": 0.0, "RPBE": 0.0}], "agreement": {"margin": 25.0, "all methods but RPBE": {"on_each_member's_sign": {"agree": 0, "disagree": 0, "too_close_to_tell": 3}, "on_each_pair's_order": {"agree": 0, "disagree": 0, "too_close_to_tell": 3}}, "all methods": {"on_each_member's_sign": {"agree": 0, "disagree": 0, "too_close_to_tell": 3}, "on_each_pair's_order": {"agree": 0, "disagree": 0, "too_close_to_tell": 3}}, "r²SCAN+rVV10 against rev-vdW-DF2": {"on_each_member's_sign": {"agree": 0, "disagree": 0, "too_close_to_tell": 3}, "on_each_pair's_order": {"agree": 0, "disagree": 0, "too_close_to_tell": 3}, "mean_difference": 0.0, "mean_absolute_difference_as_percent_of_the_mean_size": null, "mean_absolute_difference_in_changes_between_members_as_percent_of_their_mean_size": null}, "optB88-vdW against rev-vdW-DF2": {"on_each_member's_sign": {"agree": 0, "disagree": 0, "too_close_to_tell": 3}, "on_each_pair's_order": {"agree": 0, "disagree": 0, "too_close_to_tell": 3}, "mean_difference": 0.0, "mean_absolute_difference_as_percent_of_the_mean_size": null, "mean_absolute_difference_in_changes_between_members_as_percent_of_their_mean_size": null}, "RPBE against rev-vdW-DF2": {"on_each_member's_sign": {"agree": 0, "disagree": 0, "too_close_to_tell": 3}, "on_each_pair's_order": {"agree": 0, "disagree": 0, "too_close_to_tell": 3}, "mean_difference": 0.0, "mean_absolute_difference_as_percent_of_the_mean_size": null, "mean_absolute_difference_in_changes_between_members_as_percent_of_their_mean_size": null}}}]}